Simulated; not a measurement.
{"property": "segregation of a dopant, solute or vacancy to a planar fault", "host": "InAs", "host_structure": "zinc-blende", "fault": "intrinsic stacking fault on (1 1 1)", "guest": "Tl on a site of In, neutral", "series": ["Guests on sites of In at the intrinsic stacking fault on (1 1 1) in zinc-blende InAs"], "definition": "A segregation energy is that of the cell with the guest at a site, less that with it at the reference, 13.7 Å from the fault's middle. A negative one means that the fault binds the guest. The record is for this charge alone, which needn't be the stable one.", "method": "r²SCAN in VASP 6.6.1, with plane waves and PAW, in a fixed periodic cell of 192 sites, in which the faults lie 28 Å apart and the guest 15.0 Å from its images. The learned potential PET-MAD, which knows no charge, relaxed 20 starts, with the guest or its neighbours pushed off each site. r²SCAN relaxed every atom, from each ideal site, shaken and without symmetry. It took the PAW files As, In and Tl_d, and our own optimiser moved the atoms. Any Bader charges are critic2's, on VASP's grid, and any moments are within the PAW spheres. The plane waves had a cutoff of 350 eV, with Gaussian smearing of 0.01 eV, and energies are taken to zero width. The k-mesh was 2×2×1, shifted off Γ. Each final structure was run with and without spin, unless it had closed shells and a gap of over 0.4 eV, and the lower state kept. HSE06 and PBEsol repeated the main sites as single points on r²SCAN's structures, at 350 and 350 eV. The structures were scaled by 0.999 for PBEsol, which brings the pure host to that functional's own volume. HSE06 began from r²SCAN's spin, at the one k-point (¼, ¼, ¼) and with a coarser grid for the orbitals, and its energies add r²SCAN's change from those to its own mesh and grid. There is no spin–orbit coupling, and no vibration or temperature. Neighbours are listed out to 3.24 Å, or to 1.22 times the nearest one's distance if that is more. The clean fault's and the perfect crystal's values are from smaller cells, with their own meshes and cutoffs.", "known_errors": "No segregation energy has been checked against a measurement. Wider or longer cells moved ten guests' energies by 0.003 eV (3%) on average, and at most by 0.019. A search with about three times the starts, and harder shakes, changed one of 32 cases drawn at random by over 0.01 eV: an interstitial H, by 0.08. None of those guests had a lone pair. Any checks and tests that are quoted were made in another program, our DFT code, on like cells. On 33 cases in semiconductors, the two programs' segregation energies differed on average by 0.005 eV (2%) in r²SCAN and 0.004 (2%) in HSE06, and at most by 0.04 of 1.5 eV.", "segregation_energy_on_the_site_nearest_the_fault's_middle_eV": {"r2SCAN": 0.008, "HSE06": 0.008, "PBEsol": 0.011}, "agreement": "A method is within 0.01 of zero, so the sign is unsure. They span 0.003, or 33% of their mean size.", "lowest_site_near_the_fault": {"height_ang": -3.11, "segregation_energy_eV": {"r2SCAN": 0.0, "HSE06": 0.0, "PBEsol": 0.001}}, "sites": [{"height_ang": 0.44, "segregation_energy_eV": {"r2SCAN": 0.008, "HSE06": 0.008, "PBEsol": 0.011}, "r2SCAN": {"without_the_guest": {"stacking": "hexagonal", "neighbours_ang": "3 As at 2.656, 1 As at 2.662"}, "neighbours_ang": "4 As at 2.699", "move_off_the_site_ang": 0.01, "bader_charge_e": 0.4, "gap_on_a_mesh_that_misses_the_band_edges_eV": 1.26}}, {"height_ang": -3.11, "segregation_energy_eV": {"r2SCAN": 0.0, "HSE06": 0.0, "PBEsol": 0.001}, "r2SCAN": {"without_the_guest": {"stacking": "hexagonal", "neighbours_ang": "3 As at 2.656, 1 As at 2.663"}, "neighbours_ang": "3 As at 2.698, 1 As at 2.703", "move_off_the_site_ang": 0.0, "bader_charge_e": 0.4, "gap_on_a_mesh_that_misses_the_band_edges_eV": 1.25}}, {"height_ang": 3.99, "segregation_energy_eV": {"r2SCAN": 0.009}, "r2SCAN": {"without_the_guest": {"stacking": "cubic", "neighbours_ang": "4 As at 2.654"}, "neighbours_ang": "4 As at 2.696", "move_off_the_site_ang": 0.01, "bader_charge_e": 0.4, "gap_on_a_mesh_that_misses_the_band_edges_eV": 1.26}}, {"height_ang": 11.07, "segregation_energy_eV": {"r2SCAN": 0.0}, "r2SCAN": {"without_the_guest": {"stacking": "cubic", "neighbours_ang": "4 As at 2.654"}, "neighbours_ang": "4 As at 2.696", "move_off_the_site_ang": 0.0, "bader_charge_e": 0.4, "gap_on_a_mesh_that_misses_the_band_edges_eV": 1.25}}, {"height_ang": -13.73, "role": "the reference", "stands_at_eV": 0.0, "r2SCAN": {"without_the_guest": {"stacking": "cubic", "neighbours_ang": "4 As at 2.654"}, "neighbours_ang": "4 As at 2.697", "move_off_the_site_ang": 0.0, "bader_charge_e": 0.4, "gap_on_a_mesh_that_misses_the_band_edges_eV": 1.25}}], "change_in_the_fault's_energy_for_each_percent_of_those_sites_mJ_per_m2": {"about": "It's an estimate for dilute guests spread at random, with no segregation. One part sums the energies on the 3 atomic planes of In nearest the fault, and is uncertain by about 0.1, from the reference alone. The other is from the fault's own stress, as each per cent changes the lattice by +0.019%, taken as alike along all axes.", "r2SCAN": 0.2, "its_parts": {"from_the_sites": 0.2, "from_the_lattice": 0.1}}, "relaxation_volume_at_the_reference_from_the_cell's_pressure_r2SCAN_ang3": 3.3, "clean_fault_r2SCAN": {"energy_mJ_per_m2": 27.8, "expansion_along_the_normal_ang": 0.015, "volume_for_each_site_ang3": 28.82}, "perfect_crystal_r2SCAN": {"space_group": "F-43m (216)", "unstrained_cell_to_which_the_indices_refer": {"a_ang": 6.131, "b_ang": 6.131, "c_ang": 6.131, "alpha": 90.0, "beta": 90.0, "gamma": 90.0}, "bulk_modulus_at_fixed_shape_and_sites_GPa": 59, "unstrained_gap_on_its_own_denser_mesh_eV": 0.04}, "structures_r2SCAN": {"about": "The atoms are those nearest the guest, in Å from it, with z along the fault's normal.", "cell_ang": [[13.006, -7.509, 0.0], [0.0, 15.018, 0.0], [0.0, 0.0, 28.333]], "at_a_height_of_0.44_ang": ["Tl 0.000 0.000 0.000", "As -2.198 -1.270 -0.914", "As 0.003 2.539 -0.914", "As 2.200 -1.269 -0.913", "As 0.002 -0.001 2.701", "In -2.174 -1.257 3.543", "In -2.170 3.762 -0.011", "In 0.003 2.513 3.544", "In -4.344 -0.001 -0.012", "In -2.171 -3.764 -0.012", "In 2.175 -3.762 -0.012", "In 2.175 3.763 -0.012", "In 2.180 -1.256 3.544", "In 4.347 -0.002 -0.012", "In -2.169 -1.253 -3.573", "In 0.004 2.510 -3.573", "In 2.177 -1.253 -3.572", "As 0.004 0.001 -4.447"], "at_the_reference": ["Tl 0.000 0.000 0.000", "As 2.202 1.271 -0.898", "As -2.202 1.270 -0.897", "As -0.001 -2.543 -0.897", "As -0.001 0.000 2.698", "In 2.172 1.254 -3.549", "In 2.172 3.764 0.002", "In 4.346 -0.001 0.002", "In -2.174 -3.763 0.002", "In -0.001 -2.509 -3.549", "In 2.173 -3.763 0.002", "In -2.173 3.764 0.002", "In -4.347 -0.001 0.002", "In -2.174 1.255 -3.549", "In -2.174 -1.255 3.550", "In 2.174 -1.255 3.550", "In 0.000 2.511 3.550"]}, "run_times": ["r²SCAN relaxation of the perfect crystal, in VASP (2 atoms): 139 s on 16 vCPUs (AMD EPYC).", "r²SCAN relaxation of a fault, with single points of it and of the perfect crystal, in VASP (16 atoms): 176 s on 32 vCPUs (AMD EPYC).", "a search of a guest's sites and forms on the learned potential PET-MAD (192 atoms): 81 s on 16 vCPUs (AMD EPYC).", "r²SCAN runs of the wide cell without a guest, in VASP, 2 runs (192 atoms): 816 to 2,440 s each on 32 vCPUs (AMD EPYC).", "r²SCAN relaxation and single point of a guest at one site, in VASP, 5 runs (192 atoms): 1,720 to 2,354 s each on 32 vCPUs (AMD EPYC).", "HSE06 single points on r²SCAN's structures, in VASP, 3 runs (192 atoms): 3,059 to 3,650 s each on 32 vCPUs (AMD EPYC, Intel Xeon).", "PBEsol search for the perfect crystal's volume, in VASP (2 atoms): 15 s on 16 vCPUs (AMD EPYC).", "PBEsol single points on r²SCAN's structures, in VASP, 3 runs (192 atoms): 296 to 344 s each on 32 vCPUs (AMD EPYC, Intel Xeon)."]}